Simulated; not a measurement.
{"formula": "Na6Si2S7", "space_group": "C2/c", "property": "band gap", "method": {"name": "HSE06, without phonons or spin–orbit coupling, but for the values that name the coupling", "program": "dft", "known_error": "In our tests on crystals other than halides to which it gave 4 to 6 eV, HSE06 missed 14 measured band gaps by 0.4 eV on average, nearly always too narrow, and 28 edges of absorption by as much, either way."}, "notes": ["Coordinates of k are in the reciprocal axes of the conventional cell."], "values": {"band_gap_eV": 4.27, "gap_type": "indirect", "valence_top_at": "zone-boundary point k = (0, 1, 0)", "conduction_bottom_at": "Γ", "least_direct_gap_eV": 4.31, "least_direct_gap_at": "Γ", "band_gap_with_spin_orbit_eV": 4.27}, "structure": {"cell": {"a": 9.025, "b": 10.31, "c": 14.923, "beta": 105.24}, "sites": [["Na", "4a", 0, 0, 0], ["Na", "4e", 0, 0.0799, 0.25], ["Na", "8f", 0.1183, 0.3535, 0.5753], ["Na", "8f", 0.232, 0.2203, 0.8616], ["Si", "8f", 0.1553, 0.421, 0.36], ["S", "4e", 0, 0.5341, 0.25], ["S", "8f", 0.0553, 0.2493, 0.3932], ["S", "8f", 0.1402, 0.1203, 0.6791], ["S", "8f", 0.1949, 0.4391, 0.9687]], "relaxed_in": "r²SCAN", "starting_structure": "a guess, made by putting other elements into another crystal's structure, and relaxing or resizing it with learned potentials"}, "ground_state": {"method": "r²SCAN", "program": "dft", "energy_above_hull_meV_per_atom": 0, "band_gap_eV": 3.78, "magnetic_order": "none"}, "notes_on_the_results": {"notes": ["Spin–orbit coupling doesn't change the gap in r²SCAN on this structure, and so is taken not to change HSE06's."]}, "run_times": {"this_property": ["HSE06 single point with band energies (30 atoms, 9 k-points, bands at 7 k-points): 39 s on 16 vCPUs (Intel Xeon).", "r²SCAN+SOC single point with band energies (30 atoms, 18 k-points, with a search for the band edges over many further k-points): 21 s on 16 vCPUs (Intel Xeon).", "Together these used 16 vCPU-minutes.", "Of these, the runs added for a study of the band edges with spin–orbit coupling (methods run: r²SCAN+SOC) used 5.6 vCPU-minutes.", "A calculation may also rest on runs that weren't added for it."]}}